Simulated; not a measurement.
{"material": "Pm-3m FeNi₃(100) on I4/mmm Ba₂ZrS₄(001)", "family": "metals on semiconductors and insulators", "design": {"substrate": "Ba2ZrS4", "film": "FeNi3", "fit": 1}, "method": "One abrupt interface between two stoichiometric slabs in vacuum, at 0 K, with the film strained to the substrate. Indices are on the axes of each space group's standard setting. Each crystal was relaxed beforehand in r²SCAN+rVV10 in VASP. The learned potential PET-MAD ranked its faces and endings, and with D3 chose the arrangement, and but for magnetic metals and some other magnets set the film's thinning and inner displacements and each slab's far face, which DFT holds as they are. r²SCAN+rVV10 in our DFT code (PAW, 480 eV, dipole correction) relaxed up to 6 Å on each side of the interface, and the same atoms of each slab alone, for up to three pairs of endings. The values are those of the pair with the highest work of separation less the cost of its two cuts, which is the potential's less what the bare slabs gain in DFT. Band edges are those of the unstrained bulk crystals in HSE06, plus any spin–orbit shift from r²SCAN in VASP, lined up by the atoms' potentials in each slab's middle, and followed to the interface along any field there.", "check_against_measurements": {"summary": "The barriers were compared with published measurements on 249 pairs, whatever face was measured and with a pair's two barriers related by its measured gap, and were 0.45 eV off for electrons and 0.53 for holes (root mean square), with the largest misses on wide gaps. Their differences between two substrates under one metal beat predicting none, though for electrons only narrowly without the gaps of over 5 eV, but those between two metals on one substrate didn't: they were 0.44 eV off against 0.38, though 70% of those measured at 0.2 eV or more had the right sign. The works were compared with those of 62 pairs, mostly from liquid drops on ceramics or glass and then raised by 28% (the median by which the solid metals' calculated surface energies exceed their liquids' measured surface tensions), and were 0.76 J/m² too high on average, most of all on nitrides, SiC and diamond, and their differences were worse than predicting none (1.04 against 0.54 J/m²). The dipole is unchecked. Where two metals' barriers were calculated to differ by 0.65 eV or more, the measured difference was typically a third of that, so a ranking of metals is the calculation's, and may not hold in real contacts. The 25 electron barriers that were calculated at 0.6 eV or less, with 1.5 eV or more for holes, were 0.5 eV too low on average. About a fifth of the library was added after this comparison: most of its magnets, ordered alloys and semimetals, every crystal of over 24 atoms, and those with Pr, Nd or a noble gas. Eleven electron barriers with those metals, seven of them Cr's, were then 0.77 eV off, or 0.43 without Cr on BN, which was 2.2 eV too low. Three more were stopped unfinished.", "properties": {"electron barrier": {"bar": "missed, with an error in a change of substrate of 0.63 eV, against a bar of 0.40 and 1.31 for predicting no change", "least_change_taken_as_resolved": "0.65 eV"}, "hole barrier": {"bar": "missed, with an error in a change of substrate of 0.80 eV, against a bar of 0.40 and 1.71 for predicting no change", "least_change_taken_as_resolved": "0.8 eV"}}, "failed": {"a barrier's change between two metals on one substrate": "an error of 0.44 eV, against a bar of 0.40 and 0.38 for predicting no change", "work of separation": "an error in a change of 1.04 J/m², against a bar of 0.45 and 0.54 for predicting no change"}}, "known_limit": "Against measurements of liquid metals on crystals with a gap, this method's works of separation did worse than predicting no change. They are those of ideal, clean faces, and can be many times the measured ones, above all on diamond, SiC and nitrides. Our DFT code often warns that a k-mesh, which is shifted off Γ, lacks the crystal's symmetry. For 107 bulk crystals with that warning, the HSE06 gaps were within 0.1 eV of VASP's. Its effect on the slabs is untested.", "warnings": ["Nothing tests how far the two crystals would react in time, or whether this interface could be grown. Other faces, endings or oxygen contents can give very different values."], "caution": "Some of these results are doubtful; see the notes after them.", "substrate": {"formula": "Ba2ZrS4", "space_group": "I4/mmm", "lattice_lengths_A": [4.958, 4.958, 15.764], "face": "(001)", "cells_in_the_ending": 1, "outer_planes_before_relaxing": "S, Ba at 0.3 Å, ZrS₂ at 2.6 Å", "on_the_relaxed_bare_face": "each element's outermost atom lies at a depth of 0.0 Å for S, 0.4 Å for Ba and 2.5 Å for Zr", "hse06_gap_eV": 1.36, "r2scan_rvv10_gap_without_spin_orbit_coupling_eV": 0.9, "spin_orbit_coupling_included": true, "bare_ionisation_energy_eV": 4.93, "bare_electron_affinity_eV": 3.57}, "film": {"formula": "FeNi3", "space_group": "Pm-3m", "lattice_lengths_A": [3.505, 3.505, 3.505], "face": "(100)", "cells_in_the_ending": 1, "outer_planes_before_relaxing": "Ni₂, FeNi at 1.8 Å", "on_the_relaxed_bare_face": "each element's outermost atom lies at a depth of 0.0 Å for Ni and 1.7 Å for Fe", "note": "The lattice lengths are the unstrained crystal's, and the bare levels the strained film's.", "bare_work_function_eV": 4.79}, "fit": "2 cells of FeNi₃(100) on 1 of Ba₂ZrS₄(001), with [01-1] along [010], in 24.6 Å² and 53 atoms; the film is strained by +0.0% and +0.0% in the plane and −0.1% along its normal", "values": {"electron_barrier_eV": -1.11, "hole_barrier_eV": 2.47, "work_of_separation_J_per_m2": 1.89, "shortest_distance_across_A": 2.3, "interface_dipole_eV": 2.32}, "standard_errors": {"electron_barrier_eV": 1.11, "hole_barrier_eV": 1.11, "interface_dipole_eV": 1.11}, "definitions": {"electron_barrier_eV": "The substrate's conduction edge less the Fermi level.", "hole_barrier_eV": "The Fermi level less the substrate's valence edge.", "work_of_separation_J_per_m2": "The energy to part the interface into two relaxed slabs, with the film still strained.", "shortest_distance_across_A": "The shortest distance between an atom of the substrate and one of the film.", "interface_dipole_eV": "How far joining raises the film's levels against the substrate's, from where a common vacuum level puts them.", "standard_errors": "Rough allowances for tied endings, a field in a slab, charge in r²SCAN's bands or a semimetal's gap on the k-mesh. They aren't statistical, and leave out the method's own error."}, "search": ["the learned potential PET-MAD, with D3's dispersion, relaxed 32 placings of 2 pairs of endings, and has a work of separation of 1.90 J/m² for this one", "Ba₂ZrS₄ ends, before relaxing and in one cell of its face, in S, Ba at 0.3 Å, ZrS₂ at 2.6 Å", "FeNi₃ ends, before relaxing and in one cell of its face, in Ni₂, FeNi at 1.8 Å", "the potential has no spin, and was given Cr in place of Fe", "in the search, ferromagnetic FeNi₃ kept its bulk's structure throughout"], "other_endings": ["in the same DFT with FeNi₃ ending in FeNi, Ni₂ at 1.8 Å, which ranks 0.43 J/m² behind: electron barrier −1.24 eV, hole barrier 2.60 eV, dipole +2.51 eV and work of separation 1.47 J/m², with a bare work function of 4.84 eV for FeNi₃ and Ni–S nearest across (its joined cell's furthest atom, of S, moved 0.53 Å; less sure, for charge in r²SCAN's own bands and a negative barrier)"], "bonding": "shortest distance across 2.30 Å (Ni–S, the film's atom first); contacts within 1.17 times their covalent radii and 0.7 Å of both atoms' shortest: Ni–S 16.3 per nm² at 2.30–2.31 Å", "structure": {"cell_A": [[4.958, 0.0, 0.0], [0.0, 4.958, 0.0], [0.0, 0.0, 50.4]], "symbols": "S Ba Zr S S Ba S S Ba Zr S S Ba S S Ba Zr S S Ba S Fe Ni Ni Ni Fe Ni Ni Ni Fe Ni Ni Ni Fe Ni Ni Ni Fe Ni Ni Ni Fe Ni Ni Ni Fe Ni Ni Ni Fe Ni Ni Ni", "substrate_atoms": 21, "positions_from_the_learned_potential_A": [[4.95, 4.95, 7.63], [2.49, 2.48, 8.07], [0.0, 4.96, 10.17], [2.48, 4.96, 10.2], [0.01, 2.48, 10.21], [2.48, 2.48, 12.44], [0.0, 0.0, 12.78], [2.48, 2.48, 15.51], [0.0, 0.0, 15.85], [2.48, 2.48, 18.09], [4.96, 2.48, 18.09], [2.48, 4.96, 18.09], [4.96, 4.96, 20.32], [2.48, 2.48, 20.67], [4.96, 4.96, 23.39], [2.48, 2.48, 23.73], [4.96, 4.96, 25.85], [2.48, 4.96, 26.04], [4.95, 2.48, 26.04], [2.47, 2.47, 27.96], [0.03, 0.02, 29.06], [0.04, 2.51, 42.77], [0.04, 0.03, 42.77], [1.28, 1.27, 41.02], [3.76, 1.27, 41.02], [0.04, 2.51, 39.27], [0.04, 0.03, 39.27], [1.28, 1.27, 37.51], [3.76, 1.27, 37.51], [0.04, 2.51, 35.76], [0.04, 0.03, 35.76], [1.28, 1.27, 34.01], [3.76, 1.27, 34.01], [0.04, 2.51, 32.26], [0.04, 0.03, 32.26], [1.28, 1.27, 30.51], [3.76, 1.27, 30.51], [2.52, 0.03, 42.77], [2.52, 2.51, 42.77], [3.76, 3.75, 41.02], [1.28, 3.75, 41.02], [2.52, 0.03, 39.27], [2.52, 2.51, 39.27], [3.76, 3.75, 37.51], [1.28, 3.75, 37.51], [2.52, 0.03, 35.76], [2.52, 2.51, 35.76], [3.76, 3.75, 34.01], [1.28, 3.75, 34.01], [2.52, 0.03, 32.26], [2.52, 2.51, 32.26], [3.76, 3.75, 30.51], [1.28, 3.75, 30.51]], "relaxed_positions_A": [[4.95, 4.95, 7.63], [2.49, 2.48, 8.07], [0.0, 4.96, 10.17], [2.48, 4.96, 10.2], [0.01, 2.48, 10.21], [2.48, 2.48, 12.44], [0.0, 0.0, 12.78], [2.48, 2.48, 15.51], [0.0, 0.0, 15.85], [2.48, 2.48, 18.09], [4.96, 2.48, 18.09], [2.48, 4.96, 18.09], [4.96, 4.96, 20.32], [2.48, 2.48, 20.67], [4.96, 4.96, 23.39], [2.48, 2.48, 23.73], [4.96, 4.96, 25.85], [2.48, 4.96, 26.03], [4.96, 2.48, 26.03], [2.48, 2.48, 27.94], [0.03, 0.02, 29.03], [0.04, 2.51, 42.75], [0.04, 0.03, 42.75], [1.28, 1.27, 41.0], [3.76, 1.27, 41.0], [0.04, 2.51, 39.25], [0.04, 0.03, 39.25], [1.28, 1.27, 37.5], [3.76, 1.27, 37.5], [0.04, 2.51, 35.75], [0.04, 0.03, 35.75], [1.28, 1.27, 34.01], [3.75, 1.27, 34.01], [0.04, 2.51, 32.22], [0.04, 0.03, 32.32], [1.27, 1.26, 30.54], [3.76, 1.26, 30.54], [2.52, 0.03, 42.75], [2.52, 2.51, 42.75], [3.76, 3.75, 41.0], [1.28, 3.75, 41.0], [2.52, 0.03, 39.25], [2.52, 2.51, 39.25], [3.76, 3.75, 37.5], [1.28, 3.75, 37.5], [2.52, 0.03, 35.75], [2.52, 2.51, 35.75], [3.75, 3.74, 34.01], [1.28, 3.74, 34.01], [2.52, 0.03, 32.22], [2.52, 2.51, 32.21], [3.76, 3.75, 30.54], [1.27, 3.75, 30.54]], "largest_force_eV_per_A": 0.072}, "notes_on_the_results": {"warnings": ["The Fermi level has reached r²SCAN's own conduction band, whose carriers hold it back, so the barriers are less sure. The edges are read just behind the relaxed atoms.", "A negative barrier's size isn't reliable, since the edges were corrected after the charge had settled, and the k-mesh misses the band's extremum. It means that there is little or no barrier, and that the other is about the gap."]}, "run_times": ["structure search with the learned potential PET-MAD and D3 (53 atoms): 97 s on 16 vCPUs (AMD EPYC).", "r²SCAN+rVV10 potentials and edges of a bulk crystal in our DFT code (7 atoms): 7 s on 16 vCPUs (AMD EPYC).", "HSE06 band edges of a bulk crystal in our DFT code (7 atoms): 10 s on 16 vCPUs (AMD EPYC).", "r²SCAN+rVV10 relaxation of a slab in our DFT code (53 atoms): 3,508 s on 16 vCPUs (Intel Xeon).", "r²SCAN+rVV10 single point of a slab in our DFT code, 5 runs (21 to 53 atoms): 22 to 719 s each on 16 vCPUs (AMD EPYC, Intel Xeon).", "r²SCAN+rVV10 relaxation of a slab in our DFT code, 4 runs (21 to 53 atoms): 34 to 1,273 s each on 16 vCPUs (Intel Xeon)."]}